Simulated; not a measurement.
{"formula": "BaPdAl", "space_group": "P2_13", "property": "Bader charges", "method": {"name": "r²SCAN, with Bader's analysis of the density", "program": "our DFT code", "known_error": "In our tests on over 100 crystals, our DFT code's and VASP's mean charges of an element differed by 0.01 e in the median, and by about 0.3 e at most, in perchlorates, where our DFT code's match a calculation with all the electrons."}, "notes": ["A Bader charge is not an oxidation state: in a salt it's usually smaller, and in an alloy it also counts how the atoms share the space.", "Our own script averages the atoms' charges, and gives any maximum of the density on a bond between two like atoms of a non-metal or metalloid to those atoms.", "Electrons between the atoms, as in an electride, count as an atom's unless the density has a maximum there."], "caution": "The crystal's structure or ground state is in some doubt; see the notes after the results.", "structure": {"cell": {"a": 6.931}, "sites": [["Ba", "4a", 0.0946, 0.0946, 0.0946], ["Pd", "4a", 0.8373, 0.8373, 0.8373], ["Al", "4a", 0.399, 0.399, 0.399]], "relaxed_in": "r²SCAN", "starting_structure": "a guess, made by putting other elements into another crystal's structure, and relaxing or resizing it with learned potentials"}, "values": {"mean_charges_e": {"Ba": 1.22, "Pd": -2.23, "Al": 1.02}, "mean_basin_volumes_Å3": {"Ba": 29.4, "Pd": 36.7, "Al": 17.1}}, "ground_state": {"method": "r²SCAN", "program": "our DFT code", "energy_above_hull_meV_per_atom": 2, "magnetic_order": "none"}, "notes_on_the_results": {"notes": ["The remaining notes are on the crystal's structure and ground state.", "Only estimates put some other structures of this formula higher, so one may still be lower. They rest partly on a stored DFT result in our DFT code's r²SCAN+rVV10, shifted by a fit to the scale of our DFT code's r²SCAN, and partly on a structure that a learned potential relaxed, and DFT didn't."]}, "run_times": {"this_property": ["Our DFT code, r²SCAN single point with Bader charges (12 atoms, 250 k-points): 32 s on 4 vCPUs (AMD EPYC)."]}}